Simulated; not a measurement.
{"series": "Au clusters on bare GaN(10-10)", "what_changes": "the number of atoms", "about": "These values are gathered from the members' own records, and the series may have further members that aren't given here. A pair of members is compared in the methods that have both. The methods disagree on it if two put it in opposite orders, each by more than any stated margin, and it's otherwise too close to tell if one is within that margin. Signs are counted likewise. A percentage is null where the mean size is within the margin. Agreement between methods doesn't show that they're right.", "quantities": [{"quantity": "heaped less flat, for the whole cluster (positive if flat is lower), in eV", "methods_and_checks": ["Slab DFT in our DFT code, on the lowest flat and heaped clusters that a search with learned potentials and DFT found. Each semilocal method relaxed those, and any hybrid's or VASP's values are single points. A positive binding is a gain. One that breaks or much stretches a bond of the slab counts as reacted, and is used only where no other was found, or where most clusters react. A cluster is heaped if an atom sits on top of others, or stands over 1.2 Å above one and clearly further from the slab, so an upright one counts. Any other is called flat, and can be tilted, puckered or even three-dimensional. Either may be a saddle. This method missed our own marks against measurements. In r²SCAN+rVV10, dimers' binding on metals had a median error of 47% (0.09 eV; always guessing the measured median gives 34%), too strong in 6 of 14, with the right sign in 10 of 11 changes over 0.1 eV. Lone atoms' binding, nearly all on metals, had a median error of 26% (0.53 eV; always guessing the measured median gives 15%), too strong in 21 of 26, with the right sign in 48 of 62 changes over 0.1 eV. Whether the flat cluster of six is the lower gave the observed wetting in 50 of 59 pairs, and wrongly said 'wets' in 9 and 'does not wet' in 0, while guessing that metals alone are wetted gets 50. No nitride, silica or passivated face was among these. The search can miss a form's lowest cluster, and the slab, its mesh or a sheet's cell can be too small. A search of twice the effort from another seed, on 25 random pairs whose surface mostly stays intact, ended over 0.1 eV lower for 8 of 129 structures and as much higher for 1 (by at most 1.2 eV, or 11% of that one's binding against free atoms). It found 6 forms that the first hadn't, and missed 3. With a denser mesh (and a metal one layer thicker) or a wider sheet, the binding per atom of 12 clusters of four against free atoms moved by at most 0.09 eV (2%). Heaped less flat moved by at most 0.11 eV (10% of its mean size), but for one case whose new search missed the lowest heap, by 2.0 eV."], "members": [{"member": "2 atoms", "r²SCAN+rVV10": 0.84, "PBEsol": 0.75, "rev-vdW-DF2": 0.71, "HSE06+D3(BJ)": 0.72}, {"member": "3 atoms", "note": "Its flat form's atoms differ in height by 1.0 Å, so that form isn't a level layer.", "r²SCAN+rVV10": 0.59, "PBEsol": 0.41, "rev-vdW-DF2": 0.51}, {"member": "4 atoms", "note": "Its own record lists doubts.", "r²SCAN+rVV10": 0.03, "PBEsol": -0.07, "rev-vdW-DF2": -0.08, "HSE06+D3(BJ)": 0.01}, {"member": "5 atoms", "note": "Its flat form's atoms differ in height by 0.8 Å, so that form isn't a level layer. Its own record lists doubts.", "r²SCAN+rVV10": -0.35, "PBEsol": -0.49, "rev-vdW-DF2": -0.39}, {"member": "6 atoms", "note": "Its own record lists doubts.", "r²SCAN+rVV10": -0.11, "PBEsol": -0.24, "rev-vdW-DF2": -0.2, "HSE06+D3(BJ)": -0.04}], "agreement": {"margin": 0.05, "all methods": {"on_each_member's_sign": {"agree": 3, "disagree": 0, "too_close_to_tell": 2}, "on_each_pair's_order": {"agree": 9, "disagree": 0, "too_close_to_tell": 1}}, "PBEsol against r²SCAN+rVV10": {"on_each_member's_sign": {"agree": 4, "disagree": 0, "too_close_to_tell": 1}, "on_each_pair's_order": {"agree": 10, "disagree": 0}, "mean_difference": -0.128, "mean_absolute_difference_as_percent_of_the_mean_size": 33.3, "mean_absolute_difference_in_changes_between_members_as_percent_of_their_mean_size": 7.1}, "rev-vdW-DF2 against r²SCAN+rVV10": {"on_each_member's_sign": {"agree": 4, "disagree": 0, "too_close_to_tell": 1}, "on_each_pair's_order": {"agree": 10, "disagree": 0}, "mean_difference": -0.09, "mean_absolute_difference_as_percent_of_the_mean_size": 23.4, "mean_absolute_difference_in_changes_between_members_as_percent_of_their_mean_size": 6.8}, "HSE06+D3(BJ) against r²SCAN+rVV10": {"on_each_member's_sign": {"agree": 1, "disagree": 0, "too_close_to_tell": 2}, "on_each_pair's_order": {"agree": 2, "disagree": 0, "too_close_to_tell": 1}, "mean_difference": -0.0233, "mean_absolute_difference_as_percent_of_the_mean_size": 21.4, "mean_absolute_difference_in_changes_between_members_as_percent_of_their_mean_size": 20.0}}}, {"quantity": "binding of the last atom, against a lone adatom, in eV", "methods_and_checks": ["Slab DFT in our DFT code, on the lowest flat and heaped clusters that a search with learned potentials and DFT found. Each semilocal method relaxed those, and any hybrid's or VASP's values are single points. A positive binding is a gain. One that breaks or much stretches a bond of the slab counts as reacted, and is used only where no other was found, or where most clusters react. A cluster is heaped if an atom sits on top of others, or stands over 1.2 Å above one and clearly further from the slab, so an upright one counts. Any other is called flat, and can be tilted, puckered or even three-dimensional. Either may be a saddle. This method missed our own marks against measurements. In r²SCAN+rVV10, dimers' binding on metals had a median error of 47% (0.09 eV; always guessing the measured median gives 34%), too strong in 6 of 14, with the right sign in 10 of 11 changes over 0.1 eV. Lone atoms' binding, nearly all on metals, had a median error of 26% (0.53 eV; always guessing the measured median gives 15%), too strong in 21 of 26, with the right sign in 48 of 62 changes over 0.1 eV. Whether the flat cluster of six is the lower gave the observed wetting in 50 of 59 pairs, and wrongly said 'wets' in 9 and 'does not wet' in 0, while guessing that metals alone are wetted gets 50. No nitride, silica or passivated face was among these. The search can miss a form's lowest cluster, and the slab, its mesh or a sheet's cell can be too small. A search of twice the effort from another seed, on 25 random pairs whose surface mostly stays intact, ended over 0.1 eV lower for 8 of 129 structures and as much higher for 1 (by at most 1.2 eV, or 11% of that one's binding against free atoms). It found 6 forms that the first hadn't, and missed 3. With a denser mesh (and a metal one layer thicker) or a wider sheet, the binding per atom of 12 clusters of four against free atoms moved by at most 0.09 eV (2%). Heaped less flat moved by at most 0.11 eV (10% of its mean size), but for one case whose new search missed the lowest heap, by 2.0 eV."], "members": [{"member": "2 atoms", "r²SCAN+rVV10": 1.2, "PBEsol": 1.43, "rev-vdW-DF2": 1.25, "HSE06+D3(BJ)": 1.27}, {"member": "3 atoms", "note": "Its flat form's atoms differ in height by 1.0 Å, so that form isn't a level layer.", "r²SCAN+rVV10": 0.68, "PBEsol": 0.64, "rev-vdW-DF2": 0.6}, {"member": "4 atoms", "note": "Its own record lists doubts.", "r²SCAN+rVV10": 1.06, "PBEsol": 1.38, "rev-vdW-DF2": 1.15}, {"member": "5 atoms", "note": "Its flat form's atoms differ in height by 0.8 Å, so that form isn't a level layer. Its own record lists doubts.", "r²SCAN+rVV10": 0.96, "PBEsol": 1.03, "rev-vdW-DF2": 0.82}, {"member": "6 atoms", "note": "Its own record lists doubts.", "r²SCAN+rVV10": 0.94, "PBEsol": 1.09, "rev-vdW-DF2": 0.98}], "agreement": {"margin": 0.05, "all methods": {"on_each_member's_sign": {"agree": 5, "disagree": 0}, "on_each_pair's_order": {"agree": 8, "disagree": 0, "too_close_to_tell": 2}}, "PBEsol against r²SCAN+rVV10": {"on_each_member's_sign": {"agree": 5, "disagree": 0}, "on_each_pair's_order": {"agree": 8, "disagree": 0, "too_close_to_tell": 2}, "mean_difference": 0.146, "mean_absolute_difference_as_percent_of_the_mean_size": 16.7, "mean_absolute_difference_in_changes_between_members_as_percent_of_their_mean_size": 75.9}, "rev-vdW-DF2 against r²SCAN+rVV10": {"on_each_member's_sign": {"agree": 5, "disagree": 0}, "on_each_pair's_order": {"agree": 9, "disagree": 0, "too_close_to_tell": 1}, "mean_difference": -0.008, "mean_absolute_difference_as_percent_of_the_mean_size": 8.3, "mean_absolute_difference_in_changes_between_members_as_percent_of_their_mean_size": 50.9}}}, {"quantity": "energy per atom over the bulk metal, in eV", "methods_and_checks": ["Slab DFT in our DFT code, on the lowest flat and heaped clusters that a search with learned potentials and DFT found. Each semilocal method relaxed those, and any hybrid's or VASP's values are single points. A positive binding is a gain. One that breaks or much stretches a bond of the slab counts as reacted, and is used only where no other was found, or where most clusters react. A cluster is heaped if an atom sits on top of others, or stands over 1.2 Å above one and clearly further from the slab, so an upright one counts. Any other is called flat, and can be tilted, puckered or even three-dimensional. Either may be a saddle. This method missed our own marks against measurements. In r²SCAN+rVV10, dimers' binding on metals had a median error of 47% (0.09 eV; always guessing the measured median gives 34%), too strong in 6 of 14, with the right sign in 10 of 11 changes over 0.1 eV. Lone atoms' binding, nearly all on metals, had a median error of 26% (0.53 eV; always guessing the measured median gives 15%), too strong in 21 of 26, with the right sign in 48 of 62 changes over 0.1 eV. Whether the flat cluster of six is the lower gave the observed wetting in 50 of 59 pairs, and wrongly said 'wets' in 9 and 'does not wet' in 0, while guessing that metals alone are wetted gets 50. No nitride, silica or passivated face was among these. The search can miss a form's lowest cluster, and the slab, its mesh or a sheet's cell can be too small. A search of twice the effort from another seed, on 25 random pairs whose surface mostly stays intact, ended over 0.1 eV lower for 8 of 129 structures and as much higher for 1 (by at most 1.2 eV, or 11% of that one's binding against free atoms). It found 6 forms that the first hadn't, and missed 3. With a denser mesh (and a metal one layer thicker) or a wider sheet, the binding per atom of 12 clusters of four against free atoms moved by at most 0.09 eV (2%). Heaped less flat moved by at most 0.11 eV (10% of its mean size), but for one case whose new search missed the lowest heap, by 2.0 eV."], "members": [{"member": "2 atoms", "r²SCAN+rVV10": 0.92, "PBEsol": 0.91, "rev-vdW-DF2": 0.75}, {"member": "3 atoms", "note": "Its flat form's atoms differ in height by 1.0 Å, so that form isn't a level layer.", "r²SCAN+rVV10": 0.89, "PBEsol": 0.93, "rev-vdW-DF2": 0.76}, {"member": "4 atoms", "note": "Its own record lists doubts.", "r²SCAN+rVV10": 0.79, "PBEsol": 0.76, "rev-vdW-DF2": 0.62}, {"member": "5 atoms", "note": "Its flat form's atoms differ in height by 0.8 Å, so that form isn't a level layer. Its own record lists doubts.", "r²SCAN+rVV10": 0.74, "PBEsol": 0.72, "rev-vdW-DF2": 0.61}, {"member": "6 atoms", "note": "Its own record lists doubts.", "r²SCAN+rVV10": 0.72, "PBEsol": 0.69, "rev-vdW-DF2": 0.57}], "agreement": {"margin": 0.04, "all methods": {"on_each_member's_sign": {"agree": 5, "disagree": 0}, "on_each_pair's_order": {"agree": 7, "disagree": 0, "too_close_to_tell": 3}}, "PBEsol against r²SCAN+rVV10": {"on_each_member's_sign": {"agree": 5, "disagree": 0}, "on_each_pair's_order": {"agree": 7, "disagree": 0, "too_close_to_tell": 3}, "mean_difference": -0.01, "mean_absolute_difference_as_percent_of_the_mean_size": 3.2, "mean_absolute_difference_in_changes_between_members_as_percent_of_their_mean_size": 29.1}, "rev-vdW-DF2 against r²SCAN+rVV10": {"on_each_member's_sign": {"agree": 5, "disagree": 0}, "on_each_pair's_order": {"agree": 7, "disagree": 0, "too_close_to_tell": 3}, "mean_difference": -0.15, "mean_absolute_difference_as_percent_of_the_mean_size": 18.5, "mean_absolute_difference_in_changes_between_members_as_percent_of_their_mean_size": 21.8}}}]}